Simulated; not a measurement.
{"property": "nucleation of a metal on a surface: a small cluster, flat against heaped", "metal": "Nb", "atoms": 4, "substrate": "α-cristobalite SiO₂(101) with 4.9 single silanols per nm²", "series": ["Nb clusters on α-cristobalite SiO₂(101) with 4.9 single silanols per nm², by the number of atoms", "Clusters of 4 atoms on α-cristobalite SiO₂(101) with 4.9 single silanols per nm², by the metal", "Clusters of 4 Nb atoms, by the substrate"], "slab": "The slab was cut from the bulk crystal, with two sheets of tetrahedra. Its lowest layers are held at the bulk's places, and their cut bonds are capped with H. Its top was annealed with the learned potential PET-MAD-S 1.6, and r²SCAN+rVV10 then chose among several forms. Its cell has 112 atoms.", "method": "Plane-wave PAW DFT, with a dipole correction, a 2×2 k-mesh and 0.03 eV of Gaussian smearing, from which the energies are extrapolated to none. r²SCAN+rVV10 (cutoff 570 eV) chose the structures. PBEsol (510 eV) and rev-vdW-DF2 (510 eV) relaxed those again wherever they give a value, with no wider search. All are on r²SCAN+rVV10's lattice. HSE06+D3(BJ) (510 eV) gives single points on r²SCAN+rVV10's structures. In the DFT code each final energy had a search for lower electronic states with collinear spins, which doesn't try every magnetic order. There is no spin–orbit, zero-point or thermal term, and no vibrations were calculated. The free atom is in each method's lowest state, which needn't be the real atom's.", "search": "The learned potentials PET-MAD-S v1.6.0 and PET-OMat-S v1.0.0 (with D3) and a third one relaxed 450 random, grown and altered starts, and any that split or came within 4.3 Å of its periodic image was dropped. r²SCAN+rVV10 at 450 eV on a 1×1 k-mesh shifted off Γ began to relax 20 of their low structures, and went on with 12, of which 8 had the full settings. A potential also chose some of the relaxations' steps, but every structure here ends on DFT's own forces (at most 0.06 eV/Å, or 0.08 in the other relaxed methods).", "definitions": "A cluster is heaped if an atom sits on top of others, or stands over 1.2 Å above one and clearly further from the slab, so an upright one counts. Any other is called flat, and can be tilted, puckered or even three-dimensional. Either may be a saddle. One under which a bond of the slab has parted counts apart, as reacted. Reactions, alloying and defects weren't searched for. But for their difference, the energies are of the lower of flat and heaped, and a positive binding is a gain.", "known_errors": "This method missed our own marks against measurements. In r²SCAN+rVV10, dimers' binding on metals had a median error of 47% (0.09 eV; always guessing the measured median gives 34%), too strong in 6 of 14, with the right sign in 10 of 11 changes over 0.1 eV. Lone atoms' binding, nearly all on metals, had a median error of 26% (0.53 eV; always guessing the measured median gives 15%), too strong in 21 of 26, with the right sign in 48 of 62 changes over 0.1 eV. Whether the flat cluster of six is the lower gave the observed wetting in 50 of 59 pairs, and wrongly said 'wets' in 9 and 'does not wet' in 0, while guessing that metals alone are wetted gets 50. No nitride, silica or passivated face was among these. A search of twice the effort from another seed, on 25 random pairs of this sort, ended over 0.1 eV lower for 8 of 129 structures and as much higher for 1 (by at most 1.2 eV, or 11% of that one's binding against free atoms). It found 6 forms that the first hadn't, and missed 3. With a denser mesh (and a metal one layer thicker) or a wider sheet, the binding per atom of 12 clusters of four against free atoms moved by at most 0.09 eV (2%). Heaped less flat moved by at most 0.11 eV (10% of its mean size), but for one case whose new search missed the lowest heap, by 2.0 eV.", "doubts": ["Some of these results are doubtful; see the notes after them."], "energies_eV": {"heaped less flat, for the whole cluster (positive if flat is lower)": {"r²SCAN+rVV10": 0.54, "PBEsol": 0.49, "rev-vdW-DF2": 0.43, "HSE06+D3(BJ)": 0.65}, "binding per atom, against lone adatoms": {"r²SCAN+rVV10": 2.54, "PBEsol": 3.42, "rev-vdW-DF2": 3.18, "HSE06+D3(BJ)": 2.4}, "binding of the last atom, against a lone adatom": {"r²SCAN+rVV10": 3.62, "PBEsol": 4.38, "rev-vdW-DF2": 4.19}, "energy per atom over the bulk metal": {"r²SCAN+rVV10": 3.18, "PBEsol": 3.24, "rev-vdW-DF2": 3.12}, "binding per atom, against free atoms": {"r²SCAN+rVV10": 3.58, "PBEsol": 4.47, "rev-vdW-DF2": 4.22, "HSE06+D3(BJ)": 3.46}, "binding against two clusters, of 2 and 2 atoms": {"r²SCAN+rVV10": 3.66, "PBEsol": 3.89, "rev-vdW-DF2": 3.93, "HSE06+D3(BJ)": 3.65}}, "agreement_on_the_sign": {"heaped less flat, for the whole cluster (positive if flat is lower)": "all 4 methods agree", "binding per atom, against lone adatoms": "all 4 methods agree"}, "changes_of_form": ["Of the heaped structures that r²SCAN+rVV10 followed, 4 reacted with the surface and 1 didn't converge. So the one that is given may be barely stable, or a saddle."], "reacted_over_the_lowest_intact_in_r²SCAN+rVV10_eV": -2.41, "structures_in_r²SCAN+rVV10": {"surface_cell_ang": [[12.86, 0.0], [-2.05, 12.69]], "flat": {"shape": "planar", "raised_atoms": 0, "distances_between_neighbours_ang": [2.26, 2.39, 2.4, 2.42, 2.73], "each_atom's_nearest_in_the_slab_ang": ["O 2.45", "O 2.22", "O 2.57", "O 2.17"], "heights_over_the_clean_slab's_highest_atom_but_H_ang": [1.3, 0.86, 1.11, 1.4], "largest_move_of_a_slab_atom_but_H_ang": 1.0, "bader_charge_e": 1.05, "atoms'_Hirshfeld_moments_muB": [1.2, 0.2, -0.2, 0.7], "moment_of_the_cell_muB": 2.0, "highest_filled_and_lowest_empty_level_on_the_mesh_from_the_vacuum_eV": [-3.76, -2.89], "binding_within_the_cluster_lifted_off_and_frozen_eV": 11.48, "binding_of_that_frozen_cluster_to_the_slab_eV": 2.82, "distance_to_its_periodic_image_ang": 9.4, "atoms_from_its_middle_ang": ["Nb 1.76 0.68 0.13", "Nb -0.52 1.27 -0.31", "Nb 0.55 -1.22 -0.05", "Nb -1.78 -0.73 0.23"], "nearest_slab_atoms_ang": ["O -3.06 -1.21 -1.46", "O -0.74 1.37 -2.51", "O 3.36 1.80 -1.35", "O 1.56 -3.39 -1.00", "Si -1.96 0.08 -2.25", "H -2.98 -2.13 -1.77", "H 4.24 1.93 -0.97", "O 0.67 -2.07 -2.97", "H 2.20 -3.90 -0.50", "H -1.38 -3.66 -1.01", "Si 1.93 -2.97 -2.55"]}, "heaped": {"shape": "planar", "raised_atoms": 2, "distances_between_neighbours_ang": [2.26, 2.33, 2.34, 2.39, 2.63], "each_atom's_nearest_in_the_slab_ang": ["H 3.01, H 3.37", "O 2.30, O 2.31, H 2.43", "H 3.49", "O 2.40"], "heights_over_the_clean_slab's_highest_atom_but_H_ang": [2.81, 1.06, 3.43, 1.83], "largest_move_of_a_slab_atom_but_H_ang": 0.37, "bader_charge_e": 0.26, "atoms'_Hirshfeld_moments_muB": [0.7, -0.1, -0.2, 1.3], "moment_of_the_cell_muB": 2.0, "highest_filled_and_lowest_empty_level_on_the_mesh_from_the_vacuum_eV": [-3.56, -2.73], "binding_within_the_cluster_lifted_off_and_frozen_eV": 11.85, "binding_of_that_frozen_cluster_to_the_slab_eV": 1.91, "distance_to_its_periodic_image_ang": 9.3, "atoms_from_its_middle_ang": ["Nb -1.81 -0.24 0.53", "Nb -0.40 0.41 -1.22", "Nb 0.35 -0.46 1.15", "Nb 1.86 0.30 -0.45"], "nearest_slab_atoms_ang": ["O -0.90 2.46 -2.12", "O -0.60 -1.42 -2.62", "O 2.97 -0.97 -2.16", "H -0.85 -1.91 -1.79", "H -1.84 2.54 -1.87", "H 2.83 -1.92 -2.11", "H -3.77 1.19 -1.81"]}, "reacted": {"shape": "three-dimensional", "distances_between_neighbours_ang": [2.48, 2.49, 2.53, 2.54, 2.55, 2.75], "each_atom's_nearest_in_the_slab_ang": ["O 2.41", "H 1.94, O 2.06", "H 1.89", "O 2.57, O 2.69"], "heights_over_the_clean_slab's_highest_atom_but_H_ang": [1.18, 1.44, 3.28, 1.12], "slab_bonds_parted": {"H–O": 1}, "largest_move_of_a_slab_atom_but_H_ang": 0.64, "bader_charge_e": 1.52, "atoms'_Hirshfeld_moments_muB": [0.3, 0.0, 0.0, -0.3], "moment_of_the_cell_muB": 0.0, "highest_filled_and_lowest_empty_level_on_the_mesh_from_the_vacuum_eV": [-3.7, -2.64], "distance_to_its_periodic_image_ang": 10.5, "atoms_from_its_middle_ang": ["Nb 1.40 -0.09 -0.58", "Nb -0.55 1.50 -0.31", "Nb 0.13 -0.43 1.53", "Nb -0.98 -0.99 -0.64"], "nearest_slab_atoms_ang": ["H -0.55 1.33 1.63", "O -0.68 2.52 -2.09", "O 3.20 -0.77 -2.03", "O -1.04 -1.72 -3.10", "O -2.32 -3.13 -1.54", "H 2.06 2.54 -1.32", "H 4.11 -0.59 -1.75", "Si -0.76 1.89 -3.55", "Si -2.29 -2.76 -3.14"]}}, "states_in_HSE06+D3(BJ)": {"flat": {"moment_of_the_cell_muB": 2.0, "highest_filled_and_lowest_empty_level_on_the_mesh_from_the_vacuum_eV": [-3.85, -2.67]}, "heaped": {"moment_of_the_cell_muB": 2.0, "highest_filled_and_lowest_empty_level_on_the_mesh_from_the_vacuum_eV": [-3.7, -2.63]}, "clean slab": {"band_edges_from_the_vacuum_on_a_2x2_mesh_through_Gamma_eV": [-9.17, -1.4]}, "D3's_part_of_heaped_less_flat_which_can_jump_with_coordination_eV": 0.43}, "lone_adatom": {"binding_against_the_free_atom_eV": {"r²SCAN+rVV10": 1.04, "PBEsol": 1.04, "rev-vdW-DF2": 1.04, "HSE06+D3(BJ)": 1.06}, "in_r²SCAN+rVV10": {"each_atom's_nearest_in_the_slab_ang": ["O 2.27"], "heights_over_the_clean_slab's_highest_atom_but_H_ang": [1.23], "largest_move_of_a_slab_atom_but_H_ang": 0.46, "bader_charge_e": 0.2, "atoms'_Hirshfeld_moments_muB": [4.4], "moment_of_the_cell_muB": 5.0, "highest_filled_and_lowest_empty_level_on_the_mesh_from_the_vacuum_eV": [-3.75, -2.31]}}, "free_atom's_unpaired_electrons": {"r²SCAN+rVV10": 5.0, "PBEsol": 5.0, "rev-vdW-DF2": 5.0, "HSE06+D3(BJ)": 5.0}, "bulk_metal_cohesive_energy_eV": {"r²SCAN+rVV10": 6.76, "PBEsol": 7.7, "rev-vdW-DF2": 7.34}, "clean_slab_in_r²SCAN+rVV10": {"band_edges_from_the_vacuum_on_a_2x2_mesh_through_Gamma_eV": [-8.31, -1.59]}, "other_runs": "Those of the lone adatom, the clean slab and the other references are in this pair's record of two atoms, and each smaller cluster's in its own.", "notes_on_the_results": {"doubts": ["Under the flat cluster of 3, a slab atom over 4.5 Å away moved by 0.4 Å, so its energy may include a change of the surface itself.", "Under the flat cluster, a slab atom over 4.5 Å away moved by 1.0 Å, so its energy may include a change of the surface itself.", "With 1, 2, 3 and 4 Nb a reacted structure lies lower in r²SCAN+rVV10, so the intact ones that the energies use are only metastable.", "1 of the promising structures' relaxations didn't converge, and could have ended lower.", "The program questioned the state or energy of the flat cluster in r²SCAN+rVV10 (reoriented_spins), the free atom in PBEsol (fractionally_occupied_shell) and the free atom in rev-vdW-DF2 (fractionally_occupied_shell)."]}, "run_times": ["relaxations with a learned potential, and not DFT, 5 runs (116 atoms): 1 to 37 s each on one shared H100.", "search for a cluster's structures on the learned potential PET-MAD-S v1.6.0 (116 atoms): 1,146 s on 8 vCPUs (AMD EPYC).", "search for a cluster's structures on the learned potential PET-OMat-S v1.0.0 (116 atoms): 1,296 s on 8 vCPUs (AMD EPYC).", "r²SCAN+rVV10 points of a first look at a cluster, in the DFT code, 9 runs (116 atoms): 297 to 810 s each on 8 vCPUs (AMD EPYC, AMD EPYC 9755, Intel Xeon).", "r²SCAN+rVV10 points of a first look at a cluster (first steps chosen on PET-MAD-S v1.6.0, corrected to them), in the DFT code, 6 runs (116 atoms): 314 to 835 s each on 8 vCPUs (AMD EPYC, AMD EPYC 9755, Intel Xeon).", "r²SCAN+rVV10 points of a first look at a cluster (first steps chosen on PET-OMat-S v1.0.0, corrected to them), in the DFT code, 5 runs (116 atoms): 465 to 686 s each on 8 vCPUs (AMD EPYC, AMD EPYC 9755, Intel Xeon).", "r²SCAN+rVV10 points that relax a cluster, in the DFT code, 9 runs (116 atoms): 734 to 4,556 s each on 8 vCPUs (AMD EPYC, Intel Xeon).", "r²SCAN+rVV10 points that relax a cluster (first steps chosen on PET-MAD-S v1.6.0, corrected to them), in the DFT code, 3 runs (116 atoms): 368 to 4,826 s each on 8 vCPUs (AMD EPYC, Intel Xeon).", "r²SCAN+rVV10 points that relax a cluster, with the search for lower states, in the DFT code, 13 runs (116 atoms): 717 to 6,118 s each on 16 vCPUs (AMD EPYC, AMD EPYC 9755, Intel Xeon).", "r²SCAN+rVV10 points that relax a cluster, with the search for lower states (first steps chosen on PET-MAD-S v1.6.0, corrected to them), in the DFT code (116 atoms): 1,230 s on 16 vCPUs (Intel Xeon 6975P-C).", "PBEsol points that relax a cluster, with the search for lower states, in the DFT code, 2 runs (116 atoms): 593 to 1,239 s each on 16 vCPUs (AMD EPYC 9755, Intel Xeon 6975P-C).", "rev-vdW-DF2 points that relax a cluster, with the search for lower states, in the DFT code, 2 runs (116 atoms): 563 to 1,902 s each on 16 vCPUs (AMD EPYC 9755).", "HSE06+D3(BJ) single point of a cluster on its slab, with the search for lower states, in the DFT code, 2 runs (116 atoms): 2,270 to 2,412 s each on 32 vCPUs (AMD EPYC 9755).", "r²SCAN+rVV10 single points of a cluster lifted off its slab, with the search for lower states, in the DFT code, 2 runs (4 atoms): 106 to 120 s each on 8 vCPUs (AMD EPYC 9755)."]}